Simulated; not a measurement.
{"material": "P-4m2 AlGaAs₂(112) [zincblende (110)] on Fm-3m SrTe(100)", "family": "junctions of semiconductors and insulators", "design": {"substrate": "SrTe", "film": "AlGaAs2", "fit": 1}, "method": "One abrupt interface between two stoichiometric slabs in vacuum, at 0 K, with the film strained to the substrate. Indices are on the axes of each space group's standard setting. Each crystal was relaxed beforehand in r²SCAN+rVV10 in VASP. The learned potential PET-MAD ranked its faces and endings, and with D3 chose the arrangement, and but for magnetic metals and some other magnets set the film's thinning and inner displacements and each slab's far face, which DFT holds as they are. r²SCAN+rVV10 in our DFT code (PAW, 480 eV, dipole correction) relaxed up to 6 Å on each side of the interface, and the same atoms of each slab alone, for up to three pairs of endings. The values are those of the pair with the highest work of separation less the cost of its two cuts, which is the potential's less what the bare slabs gain in DFT. Band edges are those of the unstrained bulk crystals in HSE06, plus any spin–orbit shift from r²SCAN in VASP, lined up by the atoms' potentials in each slab's middle, and followed to the interface along any field there.", "check_against_measurements": {"summary": "The valence offsets were compared with published measurements on 103 pairs, whatever face was measured, and the conduction offsets on 40, many of them derived from measured gaps. They were 0.91 and 0.93 eV off (root mean square). Half of the valence offsets were within 0.38 eV, but 19 missed by over 1 eV, and the worst by 3.9 eV. Sorted afterwards, those with a face that is said to be made neutral by a partly filled plane, or with a warning of a field, did no better than predicting no change, and those with a gap of over 6 eV were about 1.2 eV off. The work and the dipole are unchecked. About a fifth of the library was added after this comparison: most of its magnets, ordered alloys and semimetals, every crystal of over 24 atoms, and those with Pr, Nd or a noble gas.", "properties": {"valence offset": {"bar": "missed, with a mean error in a change of 0.92 eV, against a bar of 0.35 and 1.76 for predicting no change", "least_change_taken_as_resolved": "0.95 eV"}, "conduction offset": {"bar": "missed, with a mean error in a change of 0.70 eV, against a bar of 0.35 and 1.42 for predicting no change", "least_change_taken_as_resolved": "0.95 eV"}}}, "known_limit": "Our DFT code often warns that a k-mesh, which is shifted off Γ, lacks the crystal's symmetry. For 107 bulk crystals with that warning, the HSE06 gaps were within 0.1 eV of VASP's. Its effect on the slabs is untested.", "warnings": ["AlGaAs₂ is a small ordered cell, which stands for a crystal whose mixed atoms are usually disordered. Its gap and band edges may differ from a random one's by a few tenths of an eV.", "Nothing tests how far the two crystals would react in time, or whether this interface could be grown. Other faces, endings or oxygen contents can give very different values."], "substrate": {"formula": "SrTe", "space_group": "Fm-3m", "lattice_lengths_A": [6.679, 6.679, 6.679], "face": "(100)", "cells_in_the_ending": 1, "outer_planes_before_relaxing": "SrTe, SrTe at 3.3 Å", "on_the_relaxed_bare_face": "each element's outermost atom lies at a depth of 0.0 Å for Te and 0.1 Å for Sr", "hse06_gap_eV": 2.2, "r2scan_rvv10_gap_without_spin_orbit_coupling_eV": 2.1, "spin_orbit_coupling_included": true, "bare_ionisation_energy_eV": 4.62, "bare_electron_affinity_eV": 2.42}, "film": {"formula": "AlGaAs2", "space_group": "P-4m2", "lattice_lengths_A": [3.996, 3.996, 5.672], "face": "(112)", "cells_in_the_ending": 1, "outer_planes_before_relaxing": "AlGaAs₂, AlGaAs₂ at 2.0 Å", "on_the_relaxed_bare_face": "each element's outermost atom lies at a depth of 0.0 Å for As, 0.7 Å for Al and 0.7 Å for Ga", "note": "The lattice lengths are the unstrained crystal's, and the bare levels the strained film's.", "hse06_gap_eV": 1.75, "r2scan_rvv10_gap_without_spin_orbit_coupling_eV": 1.46, "spin_orbit_coupling_included": true, "bare_ionisation_energy_eV": 5.43, "bare_electron_affinity_eV": 3.68}, "fit": "3 cells of AlGaAs₂(112) on 6 of SrTe(100), with [20-1] along [011], in 133.8 Å² and 204 atoms; the film is strained by +2.3% and −3.6% in the plane and +0.4% along its normal", "values": {"valence_offset_eV": 0.24, "conduction_offset_eV": -0.21, "work_of_separation_J_per_m2": 0.35, "shortest_distance_across_A": 2.81, "interface_dipole_eV": 1.06, "alignment": "straddling (type I), with the lower conduction edge in AlGaAs₂ and the higher valence edge in AlGaAs₂"}, "standard_errors": {}, "definitions": {"valence_offset_eV": "The film's valence edge less the substrate's.", "conduction_offset_eV": "The film's conduction edge less the substrate's.", "work_of_separation_J_per_m2": "The energy to part the interface into two relaxed slabs, with the film still strained.", "shortest_distance_across_A": "The shortest distance between an atom of the substrate and one of the film.", "interface_dipole_eV": "How far joining raises the film's levels against the substrate's, from where a common vacuum level puts them."}, "search": ["the learned potential PET-MAD, with D3's dispersion, relaxed 32 placings, and has a work of separation of 0.32 J/m² for this one", "SrTe ends, before relaxing and in one cell of its face, in SrTe, SrTe at 3.3 Å", "AlGaAs₂ ends, before relaxing and in one cell of its face, in AlGaAs₂, AlGaAs₂ at 2.0 Å", "AlGaAs₂'s indices are on its ordered cell's axes, and its (112) is the (110) face of its parent zincblende"], "other_endings": [], "bonding": "shortest distance across 2.81 Å (Al–Te, the film's atom first); contacts within 1.17 times their covalent radii and 0.7 Å of both atoms' shortest: Al–Te 1.5 per nm² at 2.81–2.84 Å, As–Sr 3.7 per nm² at 3.23–3.59 Å", "structure": {"cell_A": [[9.446, 0.0, 0.0], [0.0, 14.169, 0.0], [0.0, 0.0, 53.76]], "symbols": "Sr Te Sr Te Sr Te Sr Te Sr Te Sr Te Sr Te Sr Te Sr Te Sr Te Sr Te Sr Te Sr Te Sr Te Sr Te Sr Te Sr Te Sr Te Sr Te Sr Te Sr Te Sr Te Sr Te Sr Te Sr Te Sr Te Sr Te Sr Te Sr Te Sr Te Sr Te Sr Te Sr Te Sr Te Sr Te Sr Te As Ga Al As As Ga Al As As Ga Al As As Ga Al As As Ga Al As As Ga Al As As Ga Al As As Ga Al As As Ga Al As As Ga Al As As Ga Al As As Ga Al As As Ga Al As As Ga Al As As Ga Al As As Ga Al As As Ga Al As As Ga Al As As Ga Al As As Ga Al As As Ga Al As As Ga Al As As Ga Al As As Ga Al As As Ga Al As As Ga Al As As Ga Al As As Ga Al As As Ga Al As As Ga Al As As Ga Al As As Ga Al As As Ga Al As", "substrate_atoms": 72, "positions_from_the_learned_potential_A": [[2.37, 2.36, 6.9], [0.0, 0.0, 6.77], [0.01, 0.0, 10.11], [2.36, 2.37, 10.15], [2.36, 2.36, 13.46], [0.0, 0.0, 13.46], [0.0, 0.0, 16.8], [2.36, 2.36, 16.8], [2.33, 2.33, 20.14], [9.38, 14.12, 20.09], [0.01, 14.16, 23.45], [2.27, 2.32, 23.39], [2.37, 7.09, 6.9], [0.0, 4.73, 6.77], [0.01, 4.73, 10.11], [2.36, 7.09, 10.15], [2.36, 7.08, 13.46], [0.0, 4.72, 13.46], [0.0, 4.72, 16.8], [2.36, 7.08, 16.8], [2.39, 7.09, 20.18], [0.05, 4.76, 20.12], [9.41, 4.76, 23.53], [2.54, 7.11, 23.85], [2.37, 11.81, 6.9], [0.0, 9.45, 6.77], [0.01, 9.45, 10.11], [2.36, 11.81, 10.15], [2.36, 11.81, 13.46], [0.0, 9.45, 13.46], [0.0, 9.45, 16.8], [2.36, 11.81, 16.8], [2.36, 11.81, 20.1], [9.43, 9.44, 20.19], [9.4, 9.43, 23.53], [2.3, 11.81, 23.26], [7.09, 2.36, 6.9], [4.73, 0.0, 6.77], [4.73, 0.0, 10.11], [7.09, 2.37, 10.15], [7.08, 2.36, 13.46], [4.72, 0.0, 13.46], [4.72, 0.0, 16.8], [7.08, 2.36, 16.8], [7.1, 2.39, 20.07], [4.75, 14.16, 20.13], [4.69, 0.11, 23.46], [7.13, 2.4, 23.23], [7.09, 7.09, 6.9], [4.73, 4.73, 6.77], [4.73, 4.73, 10.11], [7.09, 7.09, 10.15], [7.08, 7.08, 13.46], [4.72, 4.72, 13.46], [4.72, 4.72, 16.8], [7.08, 7.08, 16.8], [7.07, 7.05, 20.12], [4.68, 4.72, 20.1], [4.75, 4.6, 23.43], [7.08, 7.01, 23.3], [7.09, 11.81, 6.9], [4.73, 9.45, 6.77], [4.73, 9.45, 10.11], [7.09, 11.81, 10.15], [7.08, 11.81, 13.46], [4.72, 9.45, 13.46], [4.72, 9.45, 16.8], [7.08, 11.81, 16.8], [7.06, 11.79, 20.14], [4.73, 9.45, 20.19], [4.75, 9.48, 23.67], [7.0, 11.88, 24.1], [0.44, 6.29, 46.99], [9.02, 1.37, 46.29], [2.73, 13.17, 46.31], [3.6, 3.96, 46.98], [3.71, 0.55, 44.73], [9.27, 5.27, 44.83], [2.99, 2.9, 44.85], [0.58, 2.91, 44.71], [3.7, 4.06, 42.76], [2.96, 13.5, 42.73], [9.28, 1.7, 42.72], [0.57, 6.42, 42.75], [0.56, 2.91, 40.73], [2.97, 2.89, 40.74], [9.28, 5.26, 40.73], [3.72, 0.53, 40.74], [0.57, 6.45, 38.72], [9.27, 1.7, 38.73], [2.99, 13.52, 38.72], [3.73, 4.07, 38.73], [3.72, 0.54, 36.71], [9.28, 5.24, 36.72], [2.99, 2.89, 36.71], [0.59, 2.89, 36.72], [3.73, 4.08, 34.7], [2.99, 13.5, 34.71], [9.29, 1.71, 34.7], [0.59, 6.43, 34.71], [0.58, 2.89, 32.7], [2.99, 2.87, 32.7], [9.3, 5.24, 32.7], [3.75, 0.52, 32.7], [0.59, 6.45, 30.72], [9.31, 1.66, 30.73], [3.0, 13.51, 30.71], [3.71, 4.05, 30.65], [3.75, 0.56, 28.71], [9.27, 5.25, 28.74], [3.0, 2.93, 28.56], [0.6, 2.91, 28.73], [3.69, 4.03, 26.46], [5.93, 3.76, 27.21], [9.0, 1.38, 27.22], [0.35, 6.21, 26.59], [3.59, 11.01, 46.99], [2.72, 6.1, 46.29], [5.88, 3.72, 46.31], [6.75, 8.68, 46.98], [6.86, 5.27, 44.73], [2.98, 9.99, 44.83], [6.14, 7.63, 44.85], [3.73, 7.63, 44.71], [6.84, 8.78, 42.76], [6.11, 4.06, 42.73], [2.98, 6.42, 42.72], [3.72, 11.15, 42.75], [3.71, 7.64, 40.73], [6.12, 7.61, 40.74], [2.98, 9.98, 40.73], [6.87, 5.26, 40.74], [3.72, 11.17, 38.72], [2.98, 6.43, 38.73], [6.13, 4.08, 38.72], [6.88, 8.8, 38.73], [6.87, 5.26, 36.71], [2.98, 9.96, 36.72], [6.14, 7.61, 36.71], [3.74, 7.61, 36.72], [6.88, 8.8, 34.7], [6.14, 4.06, 34.71], [3.0, 6.43, 34.7], [3.74, 11.15, 34.71], [3.73, 7.62, 32.7], [6.14, 7.59, 32.7], [3.0, 9.97, 32.7], [6.9, 5.24, 32.7], [3.73, 11.16, 30.69], [3.01, 6.43, 30.64], [6.11, 4.07, 30.74], [6.87, 8.77, 30.67], [6.87, 5.31, 28.77], [3.08, 9.97, 28.63], [6.1, 7.67, 28.59], [3.7, 7.6, 28.55], [6.77, 8.8, 26.51], [9.0, 8.41, 27.18], [2.77, 6.32, 26.62], [3.72, 11.04, 26.52], [6.74, 1.57, 46.99], [5.87, 10.82, 46.29], [9.03, 8.45, 46.31], [0.45, 13.4, 46.98], [0.56, 9.99, 44.73], [6.12, 0.55, 44.83], [9.29, 12.35, 44.85], [6.88, 12.35, 44.71], [0.55, 13.51, 42.76], [9.26, 8.78, 42.73], [6.13, 11.15, 42.72], [6.87, 1.7, 42.75], [6.86, 12.36, 40.73], [9.27, 12.33, 40.74], [6.13, 0.54, 40.73], [0.57, 9.98, 40.74], [6.86, 1.73, 38.72], [6.13, 11.15, 38.73], [9.28, 8.8, 38.72], [0.58, 13.52, 38.73], [0.57, 9.99, 36.71], [6.13, 0.52, 36.72], [9.29, 12.34, 36.71], [6.88, 12.33, 36.72], [0.58, 13.53, 34.7], [9.29, 8.78, 34.71], [6.15, 11.15, 34.7], [6.89, 1.7, 34.71], [6.88, 12.34, 32.7], [9.29, 12.32, 32.7], [6.15, 0.52, 32.7], [0.6, 9.96, 32.7], [6.89, 1.73, 30.73], [6.14, 11.13, 30.69], [9.29, 8.79, 30.71], [0.59, 13.48, 30.67], [0.63, 9.97, 28.69], [6.18, 0.54, 28.73], [9.28, 12.31, 28.63], [6.89, 12.36, 28.7], [0.51, 13.44, 26.53], [2.8, 13.17, 27.14], [6.15, 11.15, 26.72], [6.71, 1.56, 26.56]], "relaxed_positions_A": [[2.37, 2.36, 6.9], [0.0, 0.0, 6.77], [0.01, 0.0, 10.11], [2.36, 2.37, 10.15], [2.36, 2.36, 13.46], [0.0, 0.0, 13.46], [0.0, 0.0, 16.8], [2.36, 2.36, 16.8], [2.33, 2.34, 20.13], [9.39, 14.12, 20.11], [0.02, 14.16, 23.43], [2.27, 2.33, 23.41], [2.37, 7.09, 6.9], [0.0, 4.73, 6.77], [0.01, 4.73, 10.11], [2.36, 7.09, 10.15], [2.36, 7.08, 13.46], [0.0, 4.72, 13.46], [0.0, 4.72, 16.8], [2.36, 7.08, 16.8], [2.39, 7.1, 20.14], [0.05, 4.76, 20.14], [9.42, 4.76, 23.52], [2.54, 7.12, 23.9], [2.37, 11.81, 6.9], [0.0, 9.45, 6.77], [0.01, 9.45, 10.11], [2.36, 11.81, 10.15], [2.36, 11.81, 13.46], [0.0, 9.45, 13.46], [0.0, 9.45, 16.8], [2.36, 11.81, 16.8], [2.36, 11.81, 20.1], [9.44, 9.44, 20.21], [9.4, 9.44, 23.52], [2.32, 11.83, 23.29], [7.09, 2.36, 6.9], [4.73, 0.0, 6.77], [4.73, 0.0, 10.11], [7.09, 2.37, 10.15], [7.08, 2.36, 13.46], [4.72, 0.0, 13.46], [4.72, 0.0, 16.8], [7.08, 2.36, 16.8], [7.1, 2.39, 20.07], [4.75, 14.16, 20.15], [4.69, 0.11, 23.46], [7.13, 2.4, 23.26], [7.09, 7.09, 6.9], [4.73, 4.73, 6.77], [4.73, 4.73, 10.11], [7.09, 7.09, 10.15], [7.08, 7.08, 13.46], [4.72, 4.72, 13.46], [4.72, 4.72, 16.8], [7.08, 7.08, 16.8], [7.08, 7.06, 20.11], [4.68, 4.72, 20.11], [4.75, 4.63, 23.41], [7.08, 7.03, 23.31], [7.09, 11.81, 6.9], [4.73, 9.45, 6.77], [4.73, 9.45, 10.11], [7.09, 11.81, 10.15], [7.08, 11.81, 13.46], [4.72, 9.45, 13.46], [4.72, 9.45, 16.8], [7.08, 11.81, 16.8], [7.06, 11.79, 20.1], [4.73, 9.45, 20.2], [4.75, 9.48, 23.64], [7.01, 11.88, 24.15], [0.44, 6.29, 47.01], [9.02, 1.38, 46.3], [2.73, 13.17, 46.32], [3.6, 3.96, 47.0], [3.71, 0.55, 44.75], [9.27, 5.27, 44.84], [2.99, 2.91, 44.86], [0.58, 2.91, 44.73], [3.69, 4.06, 42.78], [2.96, 13.5, 42.74], [9.28, 1.7, 42.73], [0.57, 6.43, 42.77], [0.56, 2.91, 40.75], [2.97, 2.89, 40.75], [9.28, 5.26, 40.75], [3.72, 0.54, 40.75], [0.56, 6.45, 38.74], [9.27, 1.71, 38.74], [2.98, 13.52, 38.74], [3.73, 4.07, 38.74], [3.72, 0.54, 36.73], [9.28, 5.24, 36.74], [2.99, 2.89, 36.73], [0.58, 2.89, 36.73], [3.72, 4.08, 34.72], [2.99, 13.5, 34.73], [9.29, 1.71, 34.72], [0.59, 6.43, 34.73], [0.58, 2.9, 32.71], [2.99, 2.87, 32.72], [9.3, 5.25, 32.71], [3.74, 0.52, 32.72], [0.59, 6.45, 30.73], [9.31, 1.67, 30.74], [2.99, 13.51, 30.72], [3.7, 4.05, 30.67], [3.75, 0.56, 28.71], [9.26, 5.25, 28.75], [3.01, 2.93, 28.57], [0.6, 2.92, 28.74], [3.7, 4.04, 26.47], [5.95, 3.75, 27.2], [9.0, 1.38, 27.23], [0.34, 6.2, 26.6], [3.59, 11.01, 47.01], [2.72, 6.1, 46.3], [5.88, 3.72, 46.32], [6.75, 8.68, 47.0], [6.86, 5.27, 44.75], [2.97, 9.99, 44.84], [6.14, 7.63, 44.86], [3.72, 7.63, 44.73], [6.84, 8.79, 42.78], [6.11, 4.06, 42.74], [2.98, 6.42, 42.73], [3.72, 11.15, 42.77], [3.71, 7.64, 40.75], [6.12, 7.61, 40.75], [2.98, 9.99, 40.75], [6.87, 5.26, 40.75], [3.71, 11.18, 38.74], [2.98, 6.43, 38.74], [6.13, 4.08, 38.74], [6.88, 8.8, 38.74], [6.87, 5.27, 36.73], [2.98, 9.97, 36.74], [6.14, 7.62, 36.73], [3.73, 7.61, 36.73], [6.87, 8.81, 34.72], [6.14, 4.06, 34.73], [3.0, 6.43, 34.72], [3.74, 11.15, 34.73], [3.73, 7.62, 32.71], [6.14, 7.6, 32.72], [3.0, 9.97, 32.71], [6.89, 5.24, 32.72], [3.72, 11.15, 30.7], [3.01, 6.43, 30.66], [6.11, 4.06, 30.75], [6.86, 8.77, 30.68], [6.86, 5.3, 28.78], [3.08, 9.97, 28.64], [6.1, 7.66, 28.6], [3.69, 7.59, 28.56], [6.77, 8.78, 26.52], [9.01, 8.4, 27.18], [2.76, 6.32, 26.62], [3.71, 11.02, 26.53], [6.74, 1.57, 47.01], [5.87, 10.82, 46.3], [9.03, 8.45, 46.32], [0.45, 13.41, 47.0], [0.56, 9.99, 44.75], [6.12, 0.55, 44.84], [9.28, 12.35, 44.86], [6.87, 12.36, 44.73], [0.54, 13.51, 42.78], [9.26, 8.78, 42.74], [6.13, 11.15, 42.73], [6.87, 1.7, 42.77], [6.86, 12.36, 40.75], [9.27, 12.34, 40.75], [6.13, 0.54, 40.75], [0.57, 9.98, 40.75], [6.86, 1.73, 38.74], [6.12, 11.15, 38.74], [9.28, 8.8, 38.74], [0.58, 13.52, 38.74], [0.57, 9.99, 36.73], [6.13, 0.52, 36.74], [9.29, 12.34, 36.73], [6.88, 12.34, 36.73], [0.58, 13.53, 34.72], [9.28, 8.78, 34.73], [6.14, 11.15, 34.72], [6.89, 1.7, 34.73], [6.88, 12.34, 32.71], [9.29, 12.32, 32.72], [6.15, 0.52, 32.71], [0.6, 9.97, 32.72], [6.89, 1.73, 30.74], [6.14, 11.13, 30.7], [9.28, 8.79, 30.71], [0.58, 13.48, 30.69], [0.63, 9.97, 28.69], [6.18, 0.53, 28.74], [9.27, 12.32, 28.64], [6.87, 12.36, 28.71], [0.5, 13.43, 26.55], [2.81, 13.17, 27.11], [6.14, 11.14, 26.72], [6.71, 1.54, 26.57]], "largest_force_eV_per_A": 0.037}, "run_times": ["structure search with the learned potential PET-MAD and D3 (204 atoms): 356 s on 16 vCPUs (AMD EPYC).", "r²SCAN+rVV10 potentials and edges of a bulk crystal in our DFT code, 2 runs (2 to 4 atoms): 7 s each on 16 vCPUs (AMD EPYC, Intel Xeon).", "HSE06 band edges of a bulk crystal in our DFT code, 2 runs (2 to 4 atoms): 7 to 9 s each on 16 vCPUs (AMD EPYC).", "r²SCAN+rVV10 relaxation of a slab in our DFT code, 3 runs (72 to 204 atoms): 63 to 844 s each on 16 vCPUs (AMD EPYC, Intel Xeon).", "r²SCAN+rVV10 single point of a slab in our DFT code, 3 runs (72 to 204 atoms): 27 to 421 s each on 16 vCPUs (AMD EPYC, Intel Xeon)."]}